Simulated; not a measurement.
{"formula": "Y5Br8", "space_group": "C2/m", "property": "Bader charges", "method": {"name": "r²SCAN+rVV10, with Bader's analysis of the density", "program": "our DFT code", "known_error": "In our tests on over 100 crystals, our DFT code's and VASP's mean charges of an element differed by 0.01 e in the median, and by about 0.3 e at most, in perchlorates, where our DFT code's match a calculation with all the electrons."}, "notes": ["A Bader charge is not an oxidation state: in a salt it's usually smaller, and in an alloy it also counts how the atoms share the space.", "Our own script averages the atoms' charges, and gives any maximum of the density on a bond between two like atoms of a non-metal or metalloid to those atoms.", "Electrons between the atoms, as in an electride, count as an atom's unless the density has a maximum there."], "caution": "Some of these results are doubtful; see the notes after them.", "values": {"mean_charges_e": {"Y": null, "Br": -0.78}, "mean_basin_volumes_Å3": {"Y": 19.7, "Br": 37.4}, "electrons_outside_the_atoms_per_formula_unit": null}, "structure": {"cell": {"a": 20.41, "b": 3.901, "c": 14.767, "beta": 136.01}, "sites": [["Y", "2a", 0, 0, 0], ["Y", "4i", 0.125, 0, 0.6338], ["Y", "4i", 0.4871, 0, 0.6518], ["Br", "4i", 0.0353, 0, 0.2247], ["Br", "4i", 0.2974, 0, 0.4173], ["Br", "4i", 0.318, 0, 0.1708], ["Br", "4i", 0.3584, 0, 0.8846]], "relaxed_in": "r²SCAN+rVV10", "starting_structure": "a guess, made by putting other elements into another crystal's structure, and relaxing or resizing it with learned potentials"}, "ground_state": {"method": "r²SCAN+rVV10", "program": "our DFT code", "energy_above_hull_meV_per_atom": 54, "magnetic_order": "none"}, "notes_on_the_results": {"notes": ["The density has maxima away from the nuclei, whose 0.85 electrons per formula unit belong to no atom.", "Some are so faint that a small change of the density could remove them. Y has +1.42 e with them and about +1.25 without, so its charge is not settled.", "The basins leave out 3% of the cell, where the density is under 0.001 electrons per bohr³ or belongs to no atom.", "The remaining notes are on the crystal's structure and ground state.", "The crystal's relaxation moved far from the starting structure.", "The crystal's strongest bonds, judged by their lengths, formed layers before its relaxation, and now form a three-dimensional network.", "Started from a learned potential's guess instead, DFT relaxes the crystal into another form, with space group C2/m and 30.77 Å³ per atom, which is 5 meV per atom lower, and which the energy above the hull doesn't count."]}, "run_times": {"this_property": ["Our DFT code, r²SCAN+rVV10 single point with Bader charges (13 atoms, 240 k-points): 29 s on 16 vCPUs (Intel Xeon)."]}}